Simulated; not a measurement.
{"material": "P-3m1 CaZn₂As₂(10-11) on P6₃mc ZnO(10-10)", "family": "junctions of semiconductors and insulators", "design": {"substrate": "ZnO", "film": "CaZn2As2", "fit": 1}, "method": "One abrupt interface between two stoichiometric slabs in vacuum, at 0 K, with the film strained to the substrate. Indices are on the axes of each space group's standard setting. Each crystal was relaxed beforehand in r²SCAN+rVV10 in VASP. The learned potential PET-MAD ranked its faces and endings, and with D3 chose the arrangement, and but for magnetic metals and some other magnets set the film's thinning and inner displacements and each slab's far face, which DFT holds as they are. r²SCAN+rVV10 in our DFT code (PAW, 480 eV, dipole correction) relaxed up to 6 Å on each side of the interface, and the same atoms of each slab alone, for up to three pairs of endings. The values are those of the pair with the highest work of separation less the cost of its two cuts, which is the potential's less what the bare slabs gain in DFT. Band edges are those of the unstrained bulk crystals in HSE06, plus any spin–orbit shift from r²SCAN in VASP, lined up by the atoms' potentials in each slab's middle, and followed to the interface along any field there.", "check_against_measurements": {"summary": "The valence offsets were compared with published measurements on 103 pairs, whatever face was measured, and the conduction offsets on 40, many of them derived from measured gaps. They were 0.91 and 0.93 eV off (root mean square). Half of the valence offsets were within 0.38 eV, but 19 missed by over 1 eV, and the worst by 3.9 eV. Sorted afterwards, those with a face that is said to be made neutral by a partly filled plane, or with a warning of a field, did no better than predicting no change, and those with a gap of over 6 eV were about 1.2 eV off. The work and the dipole are unchecked. About a fifth of the library was added after this comparison: most of its magnets, ordered alloys and semimetals, every crystal of over 24 atoms, and those with Pr, Nd or a noble gas.", "properties": {"valence offset": {"bar": "missed, with a mean error in a change of 0.92 eV, against a bar of 0.35 and 1.76 for predicting no change", "least_change_taken_as_resolved": "0.95 eV"}, "conduction offset": {"bar": "missed, with a mean error in a change of 0.70 eV, against a bar of 0.35 and 1.42 for predicting no change", "least_change_taken_as_resolved": "0.95 eV"}}}, "warnings": ["Nothing tests how far the two crystals would react in time, or whether this interface could be grown. Other faces, endings or oxygen contents can give very different values."], "caution": "Some of these results are doubtful; see the notes after them.", "substrate": {"formula": "ZnO", "space_group": "P6_3mc", "lattice_lengths_A": [3.232, 3.232, 5.202], "face": "(10-10)", "cells_in_the_ending": 1, "outer_planes_before_relaxing": "ZnO, ZnO at 0.9 Å, ZnO at 2.8 Å", "on_the_relaxed_bare_face": "each element's outermost atom lies at a depth of 0.0 Å for O and 0.3 Å for Zn", "hse06_gap_eV": 2.52, "r2scan_rvv10_gap_without_spin_orbit_coupling_eV": 1.19, "spin_orbit_coupling_included": true, "bare_ionisation_energy_eV": 7.07, "bare_electron_affinity_eV": 4.55}, "film": {"formula": "CaZn2As2", "space_group": "P-3m1", "lattice_lengths_A": [4.134, 4.134, 6.963], "face": "(10-11)", "cells_in_the_ending": 1, "outer_planes_before_relaxing": "Zn, CaAs at 0.8 Å, As at 1.2 Å, Zn at 1.9 Å", "on_the_relaxed_bare_face": "each element's outermost atom lies at a depth of 0.0 Å for Zn, 0.0 Å for As and 0.4 Å for Ca", "note": "The lattice lengths are the unstrained crystal's, and the bare levels the strained film's.", "hse06_gap_eV": 1.21, "r2scan_rvv10_gap_without_spin_orbit_coupling_eV": 0.89, "spin_orbit_coupling_included": true, "bare_ionisation_energy_eV": 4.08, "bare_electron_affinity_eV": 2.87}, "fit": "2 cells of CaZn₂As₂(10-11) on 4 of ZnO(10-10), with [1-210] along [2-42-3], in 67.3 Å² and 198 atoms; the film is strained by +4.4% and −0.5% in the plane and −0.9% along its normal", "values": {"valence_offset_eV": 2.55, "conduction_offset_eV": 1.24, "work_of_separation_J_per_m2": 1.13, "shortest_distance_across_A": 2.0, "interface_dipole_eV": -0.44, "alignment": "a broken gap (type III), with the lower conduction edge in ZnO and the higher valence edge in CaZn₂As₂"}, "standard_errors": {"valence_offset_eV": 0.2, "conduction_offset_eV": 0.2, "interface_dipole_eV": 0.2}, "definitions": {"valence_offset_eV": "The film's valence edge less the substrate's.", "conduction_offset_eV": "The film's conduction edge less the substrate's.", "work_of_separation_J_per_m2": "The energy to part the interface into two relaxed slabs, with the film still strained.", "shortest_distance_across_A": "The shortest distance between an atom of the substrate and one of the film.", "interface_dipole_eV": "How far joining raises the film's levels against the substrate's, from where a common vacuum level puts them.", "standard_errors": "Rough allowances for tied endings, a field in a slab, charge in r²SCAN's bands or a semimetal's gap on the k-mesh. They aren't statistical, and leave out the method's own error."}, "search": ["the learned potential PET-MAD, with D3's dispersion, relaxed 32 placings, and has a work of separation of 1.19 J/m² for this one", "ZnO ends, before relaxing and in one cell of its face, in ZnO, ZnO at 0.9 Å, ZnO at 2.8 Å", "CaZn₂As₂ ends, before relaxing and in one cell of its face, in Zn, CaAs at 0.8 Å, As at 1.2 Å, Zn at 1.9 Å"], "other_endings": [], "bonding": "shortest distance across 2.00 Å (Zn–O, the film's atom first); contacts within 1.17 times their covalent radii and 0.7 Å of both atoms' shortest: Zn–O 3.0 per nm² at 2.00–2.11 Å, Ca–O 3.0 per nm² at 2.30–2.49 Å, As–Zn 4.5 per nm² at 2.51–2.55 Å, Zn–Zn 3.0 per nm² at 2.59–2.79 Å, Ca–Zn 1.5 per nm² at 3.08 Å", "structure": {"cell_A": [[6.464, 5.202, 0.0], [-6.464, 5.202, 0.0], [0.0, 0.0, 56.0]], "symbols": "Zn O Zn O Zn O Zn O Zn O Zn O Zn O Zn O Zn O Zn O Zn O Zn O Zn O Zn O Zn O Zn O Zn O Zn O Zn O Zn O Zn O Zn O Zn O Zn O Zn O Zn O Zn O Zn O Zn O Zn O Zn O Zn O Zn O Zn O Zn O Zn O Zn O Zn O Zn O Zn O Zn O Zn O Zn O Zn O Zn O Zn O Zn O Zn O Zn O Zn O Zn O Zn O Zn O Zn O Zn O Zn O Zn O Zn O Zn O Zn O Zn O Zn O Zn O Zn O Zn As Ca As Zn Zn As Ca As Zn Zn As Ca As Zn Zn As Ca As Zn Zn As Ca As Zn Zn As Ca As Zn Zn As Ca As Zn Zn As Ca As Zn Zn As Ca As Zn Zn As Ca As Zn Zn As Ca As Zn Zn As Ca As Zn Zn As Ca As Zn Zn As Ca As Zn", "substrate_atoms": 128, "positions_from_the_learned_potential_A": [[-1.62, 5.03, 7.23], [-1.62, 8.42, 6.9], [-0.0, 7.81, 7.7], [-0.01, 5.85, 7.83], [-0.0, 5.19, 9.73], [-0.0, 8.44, 9.66], [-1.62, 7.83, 10.58], [-1.62, 5.85, 10.61], [-1.62, 5.2, 12.46], [-1.62, 8.43, 12.46], [-0.0, 7.8, 13.4], [-0.0, 5.83, 13.4], [-0.0, 5.2, 15.26], [-0.0, 8.43, 15.26], [-1.62, 7.8, 16.2], [-1.62, 5.83, 16.2], [-1.62, 5.2, 18.06], [-1.62, 8.43, 18.06], [-0.0, 7.8, 19.0], [-0.0, 5.83, 19.0], [-0.0, 5.2, 20.86], [-0.0, 8.43, 20.86], [-1.62, 7.8, 21.79], [-1.62, 5.83, 21.79], [-1.64, 5.21, 23.65], [-1.58, 8.43, 23.66], [-3.18, 7.81, 24.55], [-3.26, 5.84, 24.58], [-0.01, 5.2, 26.37], [-0.03, 8.44, 26.51], [-1.57, 7.56, 27.41], [-1.69, 5.58, 27.26], [-4.86, 5.03, 7.23], [1.61, 3.22, 6.9], [3.23, 2.61, 7.7], [-3.24, 5.85, 7.83], [-3.23, 5.19, 9.73], [3.23, 3.23, 9.66], [1.62, 2.62, 10.58], [-4.85, 5.85, 10.61], [-4.85, 5.2, 12.46], [1.62, 3.23, 12.46], [3.23, 2.6, 13.4], [-3.23, 5.83, 13.4], [-3.23, 5.2, 15.26], [3.23, 3.23, 15.26], [1.62, 2.6, 16.2], [-4.85, 5.83, 16.2], [-4.85, 5.2, 18.06], [1.62, 3.23, 18.06], [3.23, 2.6, 19.0], [-3.23, 5.83, 19.0], [-3.23, 5.2, 20.86], [3.23, 3.23, 20.86], [1.62, 2.6, 21.79], [-4.85, 5.83, 21.79], [-4.85, 5.18, 23.63], [1.64, 3.22, 23.68], [-0.04, 2.58, 24.47], [0.01, 0.61, 24.59], [-3.35, 5.13, 26.4], [3.36, 3.23, 26.49], [1.62, 2.61, 26.82], [-4.84, 6.0, 27.42], [1.61, 5.03, 7.23], [1.61, 8.42, 6.9], [-3.23, 2.61, 7.7], [3.23, 5.85, 7.83], [3.23, 5.19, 9.73], [-3.23, 3.23, 9.66], [1.62, 7.83, 10.58], [1.61, 5.85, 10.61], [1.62, 5.2, 12.46], [1.62, 8.43, 12.46], [-3.23, 2.6, 13.4], [3.23, 5.83, 13.4], [3.23, 5.2, 15.26], [-3.23, 3.23, 15.26], [1.62, 7.8, 16.2], [1.62, 5.83, 16.2], [1.62, 5.2, 18.06], [1.62, 8.43, 18.06], [-3.23, 2.6, 19.0], [3.23, 5.83, 19.0], [3.23, 5.2, 20.86], [-3.23, 3.23, 20.86], [1.62, 7.8, 21.79], [1.62, 5.83, 21.79], [1.64, 5.21, 23.65], [1.63, 8.42, 23.68], [0.02, 7.81, 24.61], [-0.0, 5.84, 24.54], [3.25, 5.24, 26.59], [-3.14, 3.15, 26.47], [1.65, 7.97, 27.37], [1.54, 5.97, 27.28], [4.84, 5.03, 7.23], [-1.62, 3.22, 6.9], [-0.0, 2.61, 7.7], [-0.01, 0.64, 7.83], [-0.0, 10.4, 9.73], [-0.0, 3.23, 9.66], [-1.62, 2.62, 10.58], [4.85, 5.85, 10.61], [4.85, 5.2, 12.46], [-1.62, 3.23, 12.46], [-0.0, 2.6, 13.4], [-0.0, 0.63, 13.4], [-0.0, 0.0, 15.26], [-0.0, 3.23, 15.26], [-1.62, 2.6, 16.2], [4.85, 5.83, 16.2], [4.85, 5.2, 18.06], [-1.62, 3.23, 18.06], [-0.0, 2.6, 19.0], [-0.0, 0.63, 19.0], [-0.0, 0.0, 20.86], [-0.0, 3.23, 20.86], [-1.62, 2.6, 21.79], [4.85, 5.83, 21.79], [4.84, 5.2, 23.65], [-1.65, 3.24, 23.64], [3.24, 7.74, 24.59], [3.24, 5.77, 24.66], [0.02, 0.03, 26.46], [-0.06, 3.23, 26.35], [-1.53, 2.5, 27.47], [4.91, 5.72, 27.48], [0.4, 7.68, 49.1], [-0.42, 5.36, 49.03], [2.51, 4.9, 48.73], [5.45, 4.42, 48.65], [-1.96, 7.46, 47.72], [-0.17, 5.02, 46.55], [2.22, 5.3, 45.83], [1.95, 2.2, 45.61], [-1.54, 6.92, 45.35], [0.86, 7.22, 44.71], [2.5, 4.92, 43.37], [1.66, 2.63, 42.67], [-1.85, 7.34, 42.46], [1.11, 6.86, 42.25], [0.26, 4.56, 41.55], [1.9, 2.26, 40.21], [-2.18, 7.77, 39.52], [0.78, 7.28, 39.3], [0.51, 4.2, 39.09], [2.89, 4.51, 38.4], [-1.94, 7.41, 37.06], [0.45, 7.71, 36.36], [0.18, 4.62, 36.15], [3.14, 4.14, 35.94], [5.52, 4.45, 35.24], [0.69, 7.35, 33.9], [-0.16, 5.08, 33.26], [2.87, 4.55, 33.06], [-0.65, 9.33, 32.8], [-1.55, 7.1, 32.2], [0.36, 4.41, 30.99], [2.68, 4.69, 30.2], [5.5, 4.77, 29.47], [-1.11, 6.92, 29.82], [1.14, 6.19, 29.19], [-2.83, 5.08, 49.1], [2.81, 7.96, 49.03], [-0.72, 2.3, 48.73], [2.22, 1.82, 48.65], [-5.2, 4.86, 47.72], [3.06, 7.62, 46.55], [-1.01, 2.7, 45.83], [5.19, 4.8, 45.61], [-4.77, 4.32, 45.35], [-2.37, 4.62, 44.71], [-0.73, 2.32, 43.37], [4.89, 5.23, 42.67], [-5.08, 4.74, 42.46], [-2.12, 4.26, 42.25], [3.49, 7.17, 41.55], [5.13, 4.87, 40.21], [-5.41, 5.17, 39.52], [-2.45, 4.68, 39.3], [3.74, 6.8, 39.09], [-0.34, 1.9, 38.4], [-5.17, 4.81, 37.06], [-2.78, 5.11, 36.36], [3.41, 7.23, 36.15], [-0.09, 1.54, 35.94], [2.29, 1.85, 35.24], [-2.54, 4.75, 33.9], [3.11, 7.62, 33.26], [-0.43, 1.94, 32.97], [-3.93, 6.63, 32.75], [-4.74, 4.28, 32.06], [3.38, 7.13, 30.79], [-0.74, 2.53, 29.9], [-4.23, 6.8, 29.66], [-4.32, 3.8, 29.62], [-1.99, 4.71, 29.13]], "relaxed_positions_A": [[-1.62, 5.03, 7.23], [-1.62, 8.42, 6.9], [-0.0, 7.81, 7.7], [-0.01, 5.85, 7.83], [-0.0, 5.19, 9.73], [-0.0, 8.44, 9.66], [-1.62, 7.83, 10.58], [-1.62, 5.85, 10.61], [-1.62, 5.2, 12.46], [-1.62, 8.43, 12.46], [0.0, 7.8, 13.4], [0.0, 5.83, 13.4], [0.0, 5.2, 15.26], [0.0, 8.43, 15.26], [-1.62, 7.8, 16.2], [-1.62, 5.83, 16.2], [-1.62, 5.2, 18.06], [-1.62, 8.43, 18.06], [0.0, 7.8, 19.0], [0.0, 5.83, 19.0], [0.0, 5.2, 20.86], [0.0, 8.43, 20.86], [-1.62, 7.8, 21.79], [-1.62, 5.83, 21.79], [-1.64, 5.21, 23.66], [-1.58, 8.44, 23.65], [-3.17, 7.82, 24.56], [-3.26, 5.85, 24.57], [0.0, 5.21, 26.38], [-0.03, 8.46, 26.48], [-1.57, 7.57, 27.41], [-1.67, 5.6, 27.24], [-4.86, 5.03, 7.23], [1.61, 3.22, 6.9], [3.23, 2.61, 7.7], [-3.24, 5.85, 7.83], [-3.23, 5.19, 9.73], [3.23, 3.23, 9.66], [1.62, 2.62, 10.58], [-4.85, 5.85, 10.61], [-4.85, 5.2, 12.46], [1.62, 3.23, 12.46], [3.23, 2.6, 13.4], [-3.23, 5.83, 13.4], [-3.23, 5.2, 15.26], [3.23, 3.23, 15.26], [1.62, 2.6, 16.2], [-4.85, 5.83, 16.2], [-4.85, 5.2, 18.06], [1.62, 3.23, 18.06], [3.23, 2.6, 19.0], [-3.23, 5.83, 19.0], [-3.23, 5.2, 20.86], [3.23, 3.23, 20.86], [1.62, 2.6, 21.79], [-4.85, 5.83, 21.79], [-4.85, 5.19, 23.64], [1.64, 3.23, 23.67], [-0.03, 2.59, 24.49], [0.01, 0.62, 24.59], [-3.34, 5.14, 26.42], [3.37, 3.25, 26.46], [1.64, 2.63, 26.87], [-4.82, 6.02, 27.42], [1.61, 5.03, 7.23], [1.61, 8.42, 6.9], [-3.23, 2.61, 7.7], [3.23, 5.85, 7.83], [3.23, 5.19, 9.73], [-3.23, 3.23, 9.66], [1.62, 7.83, 10.58], [1.61, 5.85, 10.61], [1.62, 5.2, 12.46], [1.62, 8.43, 12.46], [-3.23, 2.6, 13.4], [3.23, 5.83, 13.4], [3.23, 5.2, 15.26], [-3.23, 3.23, 15.26], [1.62, 7.8, 16.2], [1.62, 5.83, 16.2], [1.62, 5.2, 18.06], [1.62, 8.43, 18.06], [-3.23, 2.6, 19.0], [3.23, 5.83, 19.0], [3.23, 5.2, 20.86], [-3.23, 3.23, 20.86], [1.62, 7.8, 21.79], [1.62, 5.83, 21.79], [1.64, 5.21, 23.67], [1.64, 8.42, 23.68], [0.02, 7.81, 24.61], [-0.0, 5.85, 24.53], [3.25, 5.26, 26.6], [-3.13, 3.16, 26.46], [1.66, 7.99, 27.37], [1.55, 6.0, 27.27], [4.84, 5.03, 7.23], [-1.62, 3.22, 6.9], [-0.0, 2.61, 7.7], [-0.01, 0.64, 7.83], [-0.0, 10.4, 9.73], [-0.0, 3.23, 9.66], [-1.62, 2.62, 10.58], [4.85, 5.85, 10.61], [4.85, 5.2, 12.46], [-1.62, 3.23, 12.46], [0.0, 2.6, 13.4], [0.0, 0.63, 13.4], [0.0, 0.0, 15.26], [0.0, 3.23, 15.26], [-1.62, 2.6, 16.2], [4.85, 5.83, 16.2], [4.85, 5.2, 18.06], [-1.62, 3.23, 18.06], [0.0, 2.6, 19.0], [0.0, 0.63, 19.0], [0.0, 0.0, 20.86], [0.0, 3.23, 20.86], [-1.62, 2.6, 21.79], [4.85, 5.83, 21.79], [4.85, 5.2, 23.67], [-1.65, 3.24, 23.64], [3.25, 7.75, 24.6], [3.25, 5.78, 24.65], [0.04, 0.05, 26.48], [-0.05, 3.24, 26.36], [-1.53, 2.5, 27.49], [4.91, 5.73, 27.48], [0.38, 7.67, 49.12], [-0.44, 5.35, 49.05], [2.49, 4.9, 48.76], [5.43, 4.41, 48.68], [-1.99, 7.45, 47.74], [-0.19, 5.01, 46.57], [2.2, 5.3, 45.85], [1.93, 2.2, 45.64], [-1.56, 6.92, 45.38], [0.84, 7.22, 44.73], [2.48, 4.92, 43.39], [1.63, 2.62, 42.7], [-1.87, 7.34, 42.48], [1.09, 6.85, 42.27], [0.24, 4.56, 41.58], [1.88, 2.26, 40.24], [-2.2, 7.77, 39.54], [0.76, 7.28, 39.33], [0.49, 4.19, 39.12], [2.87, 4.5, 38.42], [-1.96, 7.4, 37.08], [0.43, 7.71, 36.39], [0.16, 4.62, 36.17], [3.12, 4.14, 35.96], [5.5, 4.44, 35.27], [0.67, 7.34, 33.93], [-0.19, 5.08, 33.25], [2.84, 4.54, 33.07], [-0.67, 9.35, 32.81], [-1.57, 7.12, 32.22], [0.31, 4.46, 30.96], [2.64, 4.66, 30.17], [5.47, 4.78, 29.5], [-1.14, 6.92, 29.82], [1.14, 6.25, 29.21], [-2.85, 5.07, 49.12], [2.79, 7.95, 49.05], [-0.74, 2.3, 48.76], [2.2, 1.81, 48.68], [-5.22, 4.85, 47.74], [3.04, 7.61, 46.57], [-1.03, 2.7, 45.85], [5.17, 4.8, 45.64], [-4.79, 4.32, 45.38], [-2.39, 4.62, 44.73], [-0.75, 2.32, 43.39], [4.87, 5.22, 42.7], [-5.1, 4.74, 42.48], [-2.14, 4.25, 42.27], [3.47, 7.16, 41.58], [5.11, 4.86, 40.24], [-5.43, 5.17, 39.54], [-2.47, 4.68, 39.33], [3.72, 6.8, 39.12], [-0.36, 1.9, 38.42], [-5.19, 4.8, 37.08], [-2.8, 5.11, 36.39], [3.39, 7.22, 36.17], [-0.11, 1.53, 35.96], [2.27, 1.84, 35.27], [-2.56, 4.74, 33.93], [3.08, 7.61, 33.25], [-0.44, 1.96, 33.01], [-3.94, 6.63, 32.77], [-4.76, 4.29, 32.11], [3.36, 7.12, 30.79], [-0.76, 2.54, 29.92], [-4.25, 6.8, 29.72], [-4.35, 3.79, 29.62], [-2.01, 4.72, 29.12]], "largest_force_eV_per_A": 0.032}, "notes_on_the_results": {"warnings": ["In r²SCAN's narrower gaps the two crystals' bands overlap, so charge that passes between them may make the offsets too small."]}, "run_times": ["structure search with the learned potential PET-MAD and D3 (198 atoms): 312 s on 16 vCPUs (Intel Xeon).", "r²SCAN+rVV10 potentials and edges of a bulk crystal in our DFT code, 2 runs (4 to 5 atoms): 4 to 8 s each on 16 vCPUs (AMD EPYC, Intel Xeon).", "HSE06 band edges of a bulk crystal in our DFT code, 2 runs (4 to 5 atoms): 12 to 13 s each on 16 vCPUs (Intel Xeon).", "r²SCAN+rVV10 relaxation of a slab in our DFT code, 3 runs (70 to 198 atoms): 55 to 445 s each on 16 vCPUs (AMD EPYC).", "r²SCAN+rVV10 single point of a slab in our DFT code (198 atoms): 295 s on 60 vCPUs (Intel Xeon).", "r²SCAN+rVV10 single point of a slab in our DFT code, 2 runs (70 to 128 atoms): 80 to 93 s each on 16 vCPUs (AMD EPYC)."]}